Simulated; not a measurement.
{"material": "P6₃/mmc Tl(10-10) on I4/mcm SrS₂(112)", "family": "metals on semiconductors and insulators", "design": {"substrate": "SrS2", "film": "Tl", "fit": 1}, "method": "One abrupt interface between two stoichiometric slabs in vacuum, at 0 K, with the film strained to the substrate. Indices are on the axes of each space group's standard setting. Each crystal was relaxed beforehand in r²SCAN+rVV10 in VASP. The learned potential PET-MAD ranked its faces and endings, and with D3 chose the arrangement, and but for magnetic metals and some other magnets set the film's thinning and inner displacements and each slab's far face, which DFT holds as they are. r²SCAN+rVV10 in our DFT code (PAW, 480 eV, dipole correction) relaxed up to 6 Å on each side of the interface, and the same atoms of each slab alone, for up to three pairs of endings. The values are those of the pair with the highest work of separation less the cost of its two cuts, which is the potential's less what the bare slabs gain in DFT. Band edges are those of the unstrained bulk crystals in HSE06, plus any spin–orbit shift from r²SCAN in VASP, lined up by the atoms' potentials in each slab's middle, and followed to the interface along any field there.", "check_against_measurements": {"summary": "The barriers were compared with published measurements on 249 pairs, whatever face was measured and with a pair's two barriers related by its measured gap, and were 0.45 eV off for electrons and 0.53 for holes (root mean square), with the largest misses on wide gaps. Their differences between two substrates under one metal beat predicting none, though for electrons only narrowly without the gaps of over 5 eV, but those between two metals on one substrate didn't: they were 0.44 eV off against 0.38, though 70% of those measured at 0.2 eV or more had the right sign. The works were compared with those of 62 pairs, mostly from liquid drops on ceramics or glass and then raised by 28% (the median by which the solid metals' calculated surface energies exceed their liquids' measured surface tensions), and were 0.76 J/m² too high on average, most of all on nitrides, SiC and diamond, and their differences were worse than predicting none (1.04 against 0.54 J/m²). The dipole is unchecked. Where two metals' barriers were calculated to differ by 0.65 eV or more, the measured difference was typically a third of that, so a ranking of metals is the calculation's, and may not hold in real contacts. The 25 electron barriers that were calculated at 0.6 eV or less, with 1.5 eV or more for holes, were 0.5 eV too low on average. About a fifth of the library was added after this comparison: most of its magnets, ordered alloys and semimetals, every crystal of over 24 atoms, and those with Pr, Nd or a noble gas. Eleven electron barriers with those metals, seven of them Cr's, were then 0.77 eV off, or 0.43 without Cr on BN, which was 2.2 eV too low. Three more were stopped unfinished.", "properties": {"electron barrier": {"bar": "missed, with an error in a change of substrate of 0.63 eV, against a bar of 0.40 and 1.31 for predicting no change", "least_change_taken_as_resolved": "0.65 eV"}, "hole barrier": {"bar": "missed, with an error in a change of substrate of 0.80 eV, against a bar of 0.40 and 1.71 for predicting no change", "least_change_taken_as_resolved": "0.8 eV"}}, "failed": {"a barrier's change between two metals on one substrate": "an error of 0.44 eV, against a bar of 0.40 and 0.38 for predicting no change", "work of separation": "an error in a change of 1.04 J/m², against a bar of 0.45 and 0.54 for predicting no change"}}, "known_limit": "Against measurements of liquid metals on crystals with a gap, this method's works of separation did worse than predicting no change. They are those of ideal, clean faces, and can be many times the measured ones, above all on diamond, SiC and nitrides. Our DFT code often warns that a k-mesh, which is shifted off Γ, lacks the crystal's symmetry. For 107 bulk crystals with that warning, the HSE06 gaps were within 0.1 eV of VASP's. Its effect on the slabs is untested.", "warnings": ["Nothing tests how far the two crystals would react in time, or whether this interface could be grown. Other faces, endings or oxygen contents can give very different values."], "substrate": {"formula": "SrS2", "space_group": "I4/mcm", "lattice_lengths_A": [6.103, 6.103, 7.635], "face": "(112)", "cells_in_the_ending": 1, "outer_planes_before_relaxing": "S, Sr₂S₂ at 0.7 Å, S at 1.4 Å, S at 2.9 Å", "on_the_relaxed_bare_face": "each element's outermost atom lies at a depth of 0.0 Å for S and 0.8 Å for Sr", "hse06_gap_eV": 2.38, "r2scan_rvv10_gap_without_spin_orbit_coupling_eV": 1.68, "spin_orbit_coupling_included": true, "bare_ionisation_energy_eV": 4.36, "bare_electron_affinity_eV": 1.98}, "film": {"formula": "Tl", "space_group": "P6_3/mmc", "lattice_lengths_A": [3.499, 3.499, 5.533], "face": "(10-10)", "cells_in_the_ending": 1, "outer_planes_before_relaxing": "Tl, Tl at 1.0 Å", "note": "The lattice lengths are the unstrained crystal's, and the bare levels the strained film's.", "bare_work_function_eV": 3.6}, "fit": "5 cells of Tl(10-10) on 2 of SrS₂(112), with [0001] along [11-1], in 99.5 Å² and 124 atoms; the film is strained by +4.1% and −1.3% in the plane and −1.4% along its normal", "values": {"electron_barrier_eV": 1.12, "hole_barrier_eV": 1.26, "work_of_separation_J_per_m2": 0.56, "shortest_distance_across_A": 2.96, "interface_dipole_eV": 0.5}, "standard_errors": {}, "definitions": {"electron_barrier_eV": "The substrate's conduction edge less the Fermi level.", "hole_barrier_eV": "The Fermi level less the substrate's valence edge.", "work_of_separation_J_per_m2": "The energy to part the interface into two relaxed slabs, with the film still strained.", "shortest_distance_across_A": "The shortest distance between an atom of the substrate and one of the film.", "interface_dipole_eV": "How far joining raises the film's levels against the substrate's, from where a common vacuum level puts them."}, "search": ["the learned potential PET-MAD, with D3's dispersion, relaxed 32 placings, and has a work of separation of 0.62 J/m² for this one", "SrS₂ ends, before relaxing and in one cell of its face, in S, Sr₂S₂ at 0.7 Å, S at 1.4 Å, S at 2.9 Å", "Tl ends, before relaxing and in one cell of its face, in Tl, Tl at 1.0 Å"], "other_endings": [], "bonding": "shortest distance across 2.96 Å (Tl–S, the film's atom first); contacts within 1.17 times their covalent radii and 0.7 Å of both atoms' shortest: Tl–Sr 6.0 per nm² at 3.74–3.90 Å", "structure": {"cell_A": [[5.762, 0.0, 0.0], [0.0, 17.261, 0.0], [0.0, 0.0, 44.8]], "symbols": "S Sr Sr S S S S Sr Sr S S S S Sr Sr S S S S Sr Sr S S S S Sr Sr S S S S Sr Sr S S S S Sr Sr S S S S Sr Sr S S S S Sr Sr S S S S Sr Sr S S S S Sr Sr S S S S Sr Sr S S S S Sr Sr S S S S Sr Sr S S S Tl Tl Tl Tl Tl Tl Tl Tl Tl Tl Tl Tl Tl Tl Tl Tl Tl Tl Tl Tl Tl Tl Tl Tl Tl Tl Tl Tl Tl Tl Tl Tl Tl Tl Tl Tl Tl Tl Tl Tl", "substrate_atoms": 84, "positions_from_the_learned_potential_A": [[4.64, 6.47, 7.2], [0.78, 17.23, 8.02], [0.79, 4.35, 8.02], [3.7, 1.1, 7.93], [3.71, 3.22, 7.93], [3.04, 6.48, 8.57], [1.26, 2.16, 10.1], [3.38, 4.31, 10.78], [3.39, 0.01, 10.78], [0.51, 5.42, 10.81], [0.52, 7.53, 10.81], [5.45, 2.16, 11.51], [3.81, 6.47, 12.96], [0.14, 0.0, 13.66], [0.14, 4.32, 13.66], [3.02, 1.11, 13.66], [3.02, 3.21, 13.66], [2.23, 6.47, 14.35], [0.58, 2.16, 15.82], [2.67, 4.32, 16.52], [2.67, 0.0, 16.52], [5.55, 5.42, 16.52], [5.55, 7.52, 16.52], [4.76, 2.16, 17.21], [3.11, 6.47, 18.68], [5.2, 0.0, 19.38], [5.2, 4.32, 19.38], [2.32, 1.11, 19.38], [2.32, 3.21, 19.38], [1.53, 6.47, 20.07], [5.65, 2.15, 21.55], [1.97, 4.32, 22.2], [1.97, 17.26, 22.21], [4.85, 5.41, 22.26], [4.86, 7.53, 22.25], [4.07, 2.16, 22.96], [2.39, 6.47, 24.42], [4.5, 17.26, 25.05], [4.53, 4.31, 25.04], [1.56, 1.12, 25.08], [1.6, 3.22, 25.06], [0.73, 6.47, 25.74], [4.64, 15.1, 7.2], [0.78, 8.6, 8.02], [0.79, 12.98, 8.02], [3.7, 9.73, 7.93], [3.71, 11.85, 7.93], [3.04, 15.11, 8.57], [1.26, 10.79, 10.1], [3.38, 12.94, 10.78], [3.39, 8.64, 10.78], [0.51, 14.05, 10.81], [0.52, 16.16, 10.81], [5.45, 10.79, 11.51], [3.81, 15.1, 12.96], [0.14, 8.63, 13.66], [0.14, 12.95, 13.66], [3.02, 9.74, 13.66], [3.02, 11.84, 13.66], [2.23, 15.1, 14.35], [0.58, 10.79, 15.82], [2.67, 12.95, 16.52], [2.67, 8.63, 16.52], [5.55, 14.05, 16.52], [5.55, 16.16, 16.52], [4.76, 10.79, 17.21], [3.11, 15.1, 18.68], [5.2, 8.63, 19.38], [5.2, 12.95, 19.38], [2.32, 9.74, 19.38], [2.32, 11.84, 19.38], [1.53, 15.1, 20.07], [5.65, 10.79, 21.55], [1.96, 12.95, 22.2], [1.98, 8.63, 22.2], [4.84, 14.04, 22.27], [4.84, 16.16, 22.26], [4.07, 10.79, 22.96], [2.34, 15.1, 24.44], [4.52, 8.62, 25.04], [4.51, 12.94, 25.05], [1.58, 9.72, 25.07], [1.58, 11.81, 25.07], [0.68, 15.1, 25.76], [4.76, 11.67, 37.6], [1.88, 9.94, 36.7], [4.76, 13.4, 34.64], [1.88, 11.67, 33.72], [4.84, 11.63, 31.64], [1.95, 9.95, 30.86], [5.39, 13.36, 28.72], [2.42, 11.72, 28.0], [4.76, 15.12, 37.6], [1.88, 13.39, 36.7], [4.76, 16.86, 34.64], [1.88, 15.12, 33.72], [4.9, 15.1, 31.66], [2.1, 13.41, 30.92], [5.39, 16.84, 28.73], [2.63, 15.1, 28.02], [4.76, 1.31, 37.6], [1.88, 16.84, 36.7], [4.76, 3.05, 34.64], [1.88, 1.31, 33.72], [4.84, 1.33, 31.65], [2.1, 16.82, 30.92], [5.16, 3.0, 28.62], [2.42, 1.22, 28.01], [4.76, 4.76, 37.6], [1.88, 3.03, 36.7], [4.76, 6.5, 34.64], [1.88, 4.77, 33.72], [4.75, 4.75, 31.64], [1.95, 3.02, 30.86], [4.91, 6.46, 28.66], [2.13, 4.67, 27.88], [4.76, 8.22, 37.6], [1.88, 6.48, 36.7], [4.76, 9.95, 34.64], [1.88, 8.22, 33.72], [4.75, 8.2, 31.64], [1.86, 6.48, 30.81], [5.16, 9.93, 28.62], [2.13, 8.27, 27.88]], "relaxed_positions_A": [[4.64, 6.47, 7.2], [0.78, 17.23, 8.02], [0.79, 4.35, 8.02], [3.7, 1.1, 7.93], [3.71, 3.22, 7.93], [3.04, 6.48, 8.57], [1.26, 2.16, 10.1], [3.38, 4.31, 10.78], [3.39, 0.01, 10.78], [0.51, 5.42, 10.81], [0.52, 7.53, 10.81], [5.45, 2.16, 11.51], [3.81, 6.47, 12.96], [0.14, 0.0, 13.66], [0.14, 4.32, 13.66], [3.02, 1.11, 13.66], [3.02, 3.21, 13.66], [2.23, 6.47, 14.35], [0.58, 2.16, 15.82], [2.67, 4.32, 16.52], [2.67, 0.0, 16.52], [5.55, 5.42, 16.52], [5.55, 7.52, 16.52], [4.76, 2.16, 17.21], [3.11, 6.47, 18.68], [5.2, 0.0, 19.38], [5.2, 4.32, 19.38], [2.32, 1.11, 19.38], [2.32, 3.21, 19.38], [1.53, 6.47, 20.07], [5.63, 2.16, 21.55], [1.97, 4.32, 22.22], [1.96, 17.26, 22.22], [4.85, 5.42, 22.24], [4.85, 7.53, 22.24], [4.06, 2.16, 22.96], [2.38, 6.47, 24.37], [4.48, 17.25, 25.08], [4.52, 4.32, 25.08], [1.54, 1.12, 25.03], [1.57, 3.22, 25.02], [0.73, 6.47, 25.71], [4.64, 15.1, 7.2], [0.78, 8.6, 8.02], [0.79, 12.98, 8.02], [3.7, 9.73, 7.93], [3.71, 11.85, 7.93], [3.04, 15.11, 8.57], [1.26, 10.79, 10.1], [3.38, 12.94, 10.78], [3.39, 8.64, 10.78], [0.51, 14.05, 10.81], [0.52, 16.16, 10.81], [5.45, 10.79, 11.51], [3.81, 15.1, 12.96], [0.14, 8.63, 13.66], [0.14, 12.95, 13.66], [3.02, 9.74, 13.66], [3.02, 11.84, 13.66], [2.23, 15.1, 14.35], [0.58, 10.79, 15.82], [2.67, 12.95, 16.52], [2.67, 8.63, 16.52], [5.55, 14.05, 16.52], [5.55, 16.16, 16.52], [4.76, 10.79, 17.21], [3.11, 15.1, 18.68], [5.2, 8.63, 19.38], [5.2, 12.95, 19.38], [2.32, 9.74, 19.38], [2.32, 11.84, 19.38], [1.53, 15.1, 20.07], [5.63, 10.79, 21.55], [1.96, 12.94, 22.22], [1.97, 8.63, 22.22], [4.83, 14.05, 22.25], [4.83, 16.16, 22.25], [4.06, 10.79, 22.96], [2.32, 15.1, 24.38], [4.51, 8.62, 25.08], [4.48, 12.95, 25.08], [1.56, 9.72, 25.02], [1.54, 11.82, 25.03], [0.66, 15.1, 25.73], [4.96, 11.65, 37.62], [2.08, 9.91, 36.73], [4.96, 13.38, 34.66], [2.08, 11.65, 33.74], [5.01, 11.64, 31.68], [2.09, 9.94, 30.84], [5.32, 13.38, 28.77], [2.34, 11.71, 27.99], [4.96, 15.1, 37.62], [2.08, 13.37, 36.73], [4.96, 16.84, 34.66], [2.08, 15.1, 33.74], [5.02, 15.11, 31.71], [2.18, 13.41, 30.88], [5.32, 16.83, 28.77], [2.58, 15.1, 27.98], [4.96, 1.29, 37.62], [2.08, 16.82, 36.73], [4.96, 3.03, 34.66], [2.08, 1.29, 33.74], [5.01, 1.31, 31.68], [2.18, 16.81, 30.88], [5.09, 2.98, 28.7], [2.34, 1.24, 27.99], [4.96, 4.74, 37.62], [2.08, 3.01, 36.73], [4.96, 6.48, 34.66], [2.08, 4.75, 33.74], [4.95, 4.75, 31.68], [2.09, 3.01, 30.84], [4.92, 6.47, 28.73], [2.09, 4.69, 27.9], [4.96, 8.2, 37.62], [2.08, 6.46, 36.73], [4.96, 9.93, 34.66], [2.08, 8.2, 33.74], [4.95, 8.21, 31.68], [2.05, 6.48, 30.8], [5.09, 9.96, 28.7], [2.09, 8.25, 27.91]], "largest_force_eV_per_A": 0.042}, "run_times": ["structure search with the learned potential PET-MAD and D3 (124 atoms): 116 s on 16 vCPUs (Intel Xeon).", "r²SCAN+rVV10 potentials and edges of a bulk crystal in our DFT code (6 atoms): 5 s on 16 vCPUs (AMD EPYC).", "HSE06 band edges of a bulk crystal in our DFT code (6 atoms): 10 s on 16 vCPUs (AMD EPYC).", "r²SCAN+rVV10 relaxation of a slab in our DFT code, 3 runs (40 to 124 atoms): 52 to 701 s each on 16 vCPUs (AMD EPYC).", "r²SCAN+rVV10 single point of a slab in our DFT code, 3 runs (40 to 124 atoms): 31 to 229 s each on 16 vCPUs (AMD EPYC)."]}